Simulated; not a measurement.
{"material": "Cmc2₁ Ge₂ON₂(110) on Pca2₁ HfO₂(210)", "family": "junctions of semiconductors and insulators", "design": {"substrate": "HfO2 Pca2_1", "film": "Ge2ON2", "fit": 1}, "method": "One abrupt interface between two stoichiometric slabs in vacuum, at 0 K, with the film strained to the substrate. Indices are on the axes of each space group's standard setting. Each crystal was relaxed beforehand in r²SCAN+rVV10 in VASP. The learned potential PET-MAD ranked its faces and endings, and with D3 chose the arrangement, and but for magnetic metals and some other magnets set the film's thinning and inner displacements and each slab's far face, which DFT holds as they are. r²SCAN+rVV10 in our DFT code (PAW, 480 eV, dipole correction) relaxed up to 6 Å on each side of the interface, and the same atoms of each slab alone, for up to three pairs of endings. The values are those of the pair with the highest work of separation less the cost of its two cuts, which is the potential's less what the bare slabs gain in DFT. Band edges are those of the unstrained bulk crystals in HSE06, plus any spin–orbit shift from r²SCAN in VASP, lined up by the atoms' potentials in each slab's middle, and followed to the interface along any field there.", "check_against_measurements": {"summary": "The valence offsets were compared with published measurements on 103 pairs, whatever face was measured, and the conduction offsets on 40, many of them derived from measured gaps. They were 0.91 and 0.93 eV off (root mean square). Half of the valence offsets were within 0.38 eV, but 19 missed by over 1 eV, and the worst by 3.9 eV. Sorted afterwards, those with a face that is said to be made neutral by a partly filled plane, or with a warning of a field, did no better than predicting no change, and those with a gap of over 6 eV were about 1.2 eV off. The work and the dipole are unchecked. About a fifth of the library was added after this comparison: most of its magnets, ordered alloys and semimetals, every crystal of over 24 atoms, and those with Pr, Nd or a noble gas.", "properties": {"valence offset": {"bar": "missed, with a mean error in a change of 0.92 eV, against a bar of 0.35 and 1.76 for predicting no change", "least_change_taken_as_resolved": "0.95 eV"}, "conduction offset": {"bar": "missed, with a mean error in a change of 0.70 eV, against a bar of 0.35 and 1.42 for predicting no change", "least_change_taken_as_resolved": "0.95 eV"}}}, "warnings": ["Nothing tests how far the two crystals would react in time, or whether this interface could be grown. Other faces, endings or oxygen contents can give very different values."], "substrate": {"formula": "HfO2", "space_group": "Pca2_1", "lattice_lengths_A": [5.223, 5.015, 5.037], "face": "(210)", "cells_in_the_ending": 1, "outer_planes_before_relaxing": "HfO, HfO at 0.3 Å, O₃ at 0.7 Å, O₂ at 1.1 Å", "on_the_relaxed_bare_face": "each element's outermost atom lies at a depth of 0.0 Å for O and 0.7 Å for Hf", "hse06_gap_eV": 6.04, "r2scan_rvv10_gap_without_spin_orbit_coupling_eV": 4.95, "spin_orbit_coupling_included": true, "bare_ionisation_energy_eV": 7.77, "bare_electron_affinity_eV": 1.73}, "film": {"formula": "Ge2ON2", "space_group": "Cmc2_1", "lattice_lengths_A": [9.301, 5.747, 5.109], "face": "(110)", "cells_in_the_ending": 1, "outer_planes_before_relaxing": "GeN, O at 0.4 Å, GeN at 1.4 Å, GeN at 1.9 Å", "on_the_relaxed_bare_face": "each element's outermost atom lies at a depth of 0.0 Å for N, 0.5 Å for Ge and 0.5 Å for O", "note": "The lattice lengths are the unstrained crystal's, and the bare levels the strained film's.", "hse06_gap_eV": 4.46, "r2scan_rvv10_gap_without_spin_orbit_coupling_eV": 3.38, "spin_orbit_coupling_included": true, "bare_ionisation_energy_eV": 8.0, "bare_electron_affinity_eV": 3.54}, "fit": "2 cells of Ge₂ON₂(110) on 1 of HfO₂(210), with [001] along [001], in 57.0 Å² and 176 atoms; the film is strained by +3.4% and −1.4% in the plane and −1.2% along its normal", "values": {"valence_offset_eV": -0.16, "conduction_offset_eV": -1.74, "work_of_separation_J_per_m2": 2.18, "shortest_distance_across_A": 1.76, "interface_dipole_eV": 0.07, "alignment": "staggered (type II), with the lower conduction edge in Ge₂ON₂ and the higher valence edge in HfO₂"}, "standard_errors": {}, "definitions": {"valence_offset_eV": "The film's valence edge less the substrate's.", "conduction_offset_eV": "The film's conduction edge less the substrate's.", "work_of_separation_J_per_m2": "The energy to part the interface into two relaxed slabs, with the film still strained.", "shortest_distance_across_A": "The shortest distance between an atom of the substrate and one of the film.", "interface_dipole_eV": "How far joining raises the film's levels against the substrate's, from where a common vacuum level puts them."}, "search": ["the learned potential PET-MAD, with D3's dispersion, relaxed 32 placings, and has a work of separation of 2.13 J/m² for this one", "HfO₂ ends, before relaxing and in one cell of its face, in HfO, HfO at 0.3 Å, O₃ at 0.7 Å, O₂ at 1.1 Å", "Ge₂ON₂ ends, before relaxing and in one cell of its face, in GeN, O at 0.4 Å, GeN at 1.4 Å, GeN at 1.9 Å"], "other_endings": [], "bonding": "shortest distance across 1.76 Å (Ge–O, the film's atom first); contacts within 1.17 times their covalent radii and 0.7 Å of both atoms' shortest: Ge–O 3.5 per nm² at 1.76 Å, O–Hf 3.5 per nm² at 2.21–2.78 Å, N–Hf 3.5 per nm² at 2.24–2.40 Å", "structure": {"cell_A": [[5.037, 0.0, 0.0], [0.0, 11.308, 0.0], [0.0, 0.0, 50.4]], "symbols": "O Hf Hf O O O O O O Hf Hf O O Hf Hf O O O O O O Hf Hf O O Hf Hf O O O O O O Hf Hf O O Hf Hf O O O O O O Hf Hf O O Hf Hf O O O O O O Hf Hf O O Hf Hf O O O O O O Hf Hf O O Hf Hf O O O O O O Hf Hf O O Hf Hf O O O O O O Hf Hf O N Ge O N Ge Ge N O Ge N N Ge O N Ge Ge N O Ge N N Ge O N Ge Ge N O Ge N N Ge O N Ge Ge N O Ge N N Ge O N Ge Ge N O Ge N N Ge O N Ge Ge N O Ge N N Ge O N Ge Ge N O Ge N N Ge O N Ge Ge N O Ge N", "substrate_atoms": 96, "positions_from_the_learned_potential_A": [[0.89, 6.33, 6.7], [2.06, 5.0, 7.53], [0.14, 10.59, 7.37], [1.14, 0.82, 6.7], [1.35, 8.99, 7.49], [3.92, 8.88, 7.64], [0.92, 3.38, 7.67], [3.43, 3.36, 7.75], [3.42, 0.03, 8.06], [2.26, 1.74, 8.09], [0.12, 7.4, 8.21], [3.45, 6.15, 8.42], [0.9, 10.84, 9.18], [2.62, 9.5, 9.08], [4.83, 3.63, 9.37], [0.98, 5.5, 9.22], [1.15, 2.04, 9.79], [3.68, 1.97, 9.99], [1.32, 8.01, 9.92], [3.85, 7.97, 10.1], [3.19, 4.41, 10.41], [2.59, 6.34, 10.44], [4.98, 0.49, 10.76], [3.27, 10.61, 10.72], [0.64, 3.85, 11.43], [2.44, 2.75, 11.5], [0.01, 8.21, 11.78], [0.72, 10.09, 11.79], [1.26, 6.49, 12.1], [3.78, 6.42, 12.24], [1.26, 1.2, 12.29], [3.78, 1.12, 12.43], [3.21, 8.82, 12.71], [2.52, 10.73, 12.73], [0.0, 4.92, 13.03], [3.21, 3.81, 13.04], [0.69, 8.25, 13.8], [2.52, 7.14, 13.81], [0.0, 1.33, 14.11], [0.69, 3.24, 14.13], [1.26, 10.94, 14.41], [3.78, 10.86, 14.56], [1.26, 5.64, 14.6], [3.78, 5.57, 14.74], [3.21, 1.96, 15.02], [2.52, 3.87, 15.05], [0.0, 9.37, 15.35], [3.21, 8.26, 15.36], [0.69, 1.39, 16.12], [2.52, 0.28, 16.12], [0.0, 5.78, 16.43], [0.69, 7.69, 16.45], [1.26, 4.08, 16.73], [3.78, 4.0, 16.87], [1.26, 10.09, 16.92], [3.78, 10.02, 17.06], [3.21, 6.41, 17.34], [2.52, 8.32, 17.36], [0.0, 2.51, 17.67], [3.21, 1.4, 17.67], [0.69, 5.84, 18.43], [2.52, 4.73, 18.44], [0.0, 10.23, 18.74], [0.69, 0.83, 18.77], [1.26, 8.53, 19.05], [3.78, 8.45, 19.19], [1.26, 3.23, 19.23], [3.78, 3.17, 19.35], [3.21, 10.84, 19.65], [2.52, 1.44, 19.65], [5.03, 6.93, 20.03], [3.22, 5.85, 20.03], [0.72, 10.3, 20.75], [2.51, 9.14, 20.73], [5.03, 3.4, 21.02], [0.72, 5.27, 21.1], [1.26, 1.71, 21.32], [3.79, 1.58, 21.4], [1.27, 7.66, 21.63], [3.81, 7.63, 21.78], [3.24, 4.01, 22.0], [2.53, 5.95, 22.13], [0.0, 0.12, 22.3], [3.26, 10.24, 22.26], [0.67, 3.42, 23.08], [2.55, 2.26, 22.95], [0.02, 7.75, 23.54], [0.72, 9.72, 23.44], [1.21, 6.07, 23.79], [3.79, 6.05, 23.81], [1.28, 0.84, 23.74], [3.77, 0.82, 23.88], [3.27, 8.64, 24.49], [2.51, 10.59, 24.09], [4.96, 4.55, 24.46], [3.18, 3.38, 24.57], [3.21, 7.16, 43.7], [4.83, 6.81, 43.25], [0.49, 5.22, 43.24], [0.75, 8.08, 42.44], [2.55, 7.88, 42.19], [5.04, 4.03, 41.99], [3.25, 9.53, 41.71], [2.87, 6.75, 40.83], [2.52, 5.06, 40.49], [0.73, 4.69, 40.46], [3.25, 4.72, 38.86], [5.03, 4.37, 38.82], [0.44, 8.36, 38.42], [0.73, 5.55, 37.61], [2.51, 5.36, 37.31], [5.03, 7.18, 37.18], [3.25, 6.99, 36.88], [2.96, 4.18, 36.06], [2.51, 8.17, 35.67], [0.73, 7.82, 35.63], [3.25, 7.84, 34.03], [5.03, 7.49, 33.98], [0.44, 5.83, 33.59], [0.73, 8.67, 32.78], [2.51, 8.48, 32.48], [5.03, 4.65, 32.35], [3.25, 4.46, 32.05], [2.96, 7.3, 31.23], [2.51, 5.64, 30.84], [0.74, 5.31, 30.82], [3.27, 5.3, 29.24], [0.01, 4.95, 29.2], [0.48, 9.05, 28.57], [0.76, 6.13, 27.99], [2.55, 5.99, 27.76], [0.05, 7.76, 27.43], [3.28, 7.62, 27.36], [3.2, 4.86, 26.56], [2.44, 8.5, 26.04], [0.74, 8.07, 25.8], [3.21, 1.51, 43.7], [4.83, 1.15, 43.25], [0.49, 10.87, 43.24], [0.75, 2.43, 42.44], [2.55, 2.23, 42.19], [5.04, 9.69, 41.99], [3.25, 3.88, 41.71], [2.87, 1.1, 40.83], [2.52, 10.71, 40.49], [0.73, 10.35, 40.46], [3.25, 10.37, 38.86], [5.03, 10.02, 38.82], [0.44, 2.71, 38.42], [0.73, 11.2, 37.61], [2.51, 11.01, 37.31], [5.03, 1.53, 37.18], [3.25, 1.34, 36.88], [2.96, 9.83, 36.06], [2.51, 2.52, 35.67], [0.73, 2.17, 35.63], [3.25, 2.19, 34.03], [5.03, 1.84, 33.98], [0.44, 0.18, 33.59], [0.73, 3.02, 32.78], [2.51, 2.83, 32.48], [5.03, 10.31, 32.35], [3.25, 10.12, 32.05], [2.96, 1.65, 31.23], [2.51, 11.3, 30.84], [0.73, 10.93, 30.77], [3.24, 10.98, 29.14], [0.0, 10.68, 29.09], [0.29, 3.24, 28.91], [0.71, 0.59, 27.88], [2.49, 0.33, 27.61], [5.03, 2.25, 27.47], [3.26, 1.93, 27.14], [2.65, 10.39, 26.28], [2.47, 3.27, 26.18], [0.7, 3.26, 26.11]], "relaxed_positions_A": [[0.89, 6.33, 6.7], [2.06, 5.0, 7.53], [0.14, 10.59, 7.37], [1.14, 0.82, 6.7], [1.35, 8.99, 7.49], [3.92, 8.88, 7.64], [0.92, 3.38, 7.67], [3.43, 3.36, 7.75], [3.42, 0.03, 8.06], [2.26, 1.74, 8.09], [0.12, 7.4, 8.21], [3.45, 6.15, 8.42], [0.9, 10.84, 9.18], [2.62, 9.5, 9.08], [4.83, 3.63, 9.37], [0.98, 5.5, 9.22], [1.15, 2.04, 9.79], [3.68, 1.97, 9.99], [1.32, 8.01, 9.92], [3.85, 7.97, 10.1], [3.19, 4.41, 10.41], [2.59, 6.34, 10.44], [4.98, 0.49, 10.76], [3.27, 10.61, 10.72], [0.64, 3.85, 11.43], [2.44, 2.75, 11.5], [0.01, 8.21, 11.78], [0.72, 10.09, 11.79], [1.26, 6.49, 12.1], [3.78, 6.42, 12.24], [1.26, 1.2, 12.29], [3.78, 1.12, 12.43], [3.21, 8.82, 12.71], [2.52, 10.73, 12.73], [0.0, 4.92, 13.03], [3.21, 3.81, 13.04], [0.69, 8.25, 13.8], [2.52, 7.14, 13.81], [0.0, 1.33, 14.11], [0.69, 3.24, 14.13], [1.26, 10.94, 14.41], [3.78, 10.86, 14.56], [1.26, 5.64, 14.6], [3.78, 5.57, 14.74], [3.21, 1.96, 15.02], [2.52, 3.87, 15.05], [0.0, 9.37, 15.35], [3.21, 8.26, 15.36], [0.69, 1.39, 16.12], [2.52, 0.28, 16.12], [0.0, 5.78, 16.43], [0.69, 7.69, 16.45], [1.26, 4.08, 16.73], [3.78, 4.0, 16.87], [1.26, 10.09, 16.92], [3.78, 10.02, 17.06], [3.21, 6.41, 17.34], [2.52, 8.32, 17.36], [0.0, 2.51, 17.67], [3.21, 1.4, 17.67], [0.69, 5.84, 18.43], [2.52, 4.73, 18.44], [0.0, 10.23, 18.74], [0.69, 0.83, 18.77], [1.26, 8.53, 19.05], [3.78, 8.45, 19.19], [1.26, 3.23, 19.23], [3.77, 3.18, 19.36], [3.2, 10.84, 19.64], [2.53, 1.44, 19.65], [5.04, 6.93, 20.03], [3.21, 5.86, 20.03], [0.72, 10.29, 20.75], [2.51, 9.14, 20.74], [5.03, 3.39, 21.01], [0.71, 5.27, 21.11], [1.26, 1.7, 21.32], [3.8, 1.58, 21.4], [1.27, 7.66, 21.62], [3.81, 7.64, 21.78], [3.23, 4.01, 21.99], [2.53, 5.95, 22.12], [0.0, 0.11, 22.3], [3.26, 10.25, 22.26], [0.66, 3.4, 23.07], [2.55, 2.26, 22.95], [0.01, 7.75, 23.53], [0.72, 9.71, 23.43], [1.21, 6.06, 23.79], [3.79, 6.05, 23.8], [1.28, 0.84, 23.73], [3.77, 0.82, 23.88], [3.27, 8.63, 24.49], [2.51, 10.6, 24.09], [4.97, 4.55, 24.44], [3.17, 3.38, 24.56], [3.2, 7.14, 43.71], [4.82, 6.79, 43.26], [0.48, 5.2, 43.25], [0.74, 8.06, 42.45], [2.54, 7.86, 42.2], [5.03, 4.01, 42.0], [3.24, 9.51, 41.72], [2.86, 6.73, 40.84], [2.51, 5.04, 40.5], [0.72, 4.67, 40.47], [3.24, 4.7, 38.86], [5.02, 4.35, 38.82], [0.43, 8.34, 38.43], [0.72, 5.53, 37.62], [2.51, 5.34, 37.32], [5.02, 7.16, 37.19], [3.24, 6.97, 36.89], [2.95, 4.16, 36.07], [2.5, 8.15, 35.68], [0.72, 7.8, 35.64], [3.24, 7.82, 34.03], [5.02, 7.47, 33.99], [0.43, 5.81, 33.6], [0.72, 8.65, 32.78], [2.51, 8.46, 32.48], [5.02, 4.63, 32.36], [3.24, 4.44, 32.06], [2.95, 7.28, 31.24], [2.5, 5.62, 30.85], [0.73, 5.29, 30.83], [3.26, 5.3, 29.25], [-0.0, 4.95, 29.19], [0.48, 9.05, 28.58], [0.75, 6.13, 27.99], [2.54, 5.99, 27.76], [0.04, 7.76, 27.43], [3.27, 7.6, 27.35], [3.2, 4.84, 26.58], [2.44, 8.5, 26.04], [0.73, 8.08, 25.79], [3.2, 1.49, 43.71], [4.82, 1.13, 43.26], [0.48, 10.85, 43.25], [0.74, 2.41, 42.45], [2.54, 2.2, 42.2], [5.03, 9.66, 42.0], [3.24, 3.86, 41.72], [2.86, 1.08, 40.84], [2.51, 10.69, 40.5], [0.72, 10.33, 40.47], [3.24, 10.35, 38.86], [5.02, 10.0, 38.82], [0.43, 2.69, 38.43], [0.72, 11.18, 37.62], [2.51, 10.99, 37.32], [5.02, 1.51, 37.19], [3.24, 1.32, 36.89], [2.95, 9.81, 36.07], [2.5, 2.5, 35.68], [0.72, 2.15, 35.64], [3.24, 2.17, 34.03], [5.02, 1.82, 33.99], [0.43, 0.16, 33.6], [0.72, 3.0, 32.78], [2.51, 2.81, 32.48], [5.02, 10.29, 32.36], [3.24, 10.1, 32.06], [2.95, 1.63, 31.24], [2.5, 11.27, 30.85], [0.72, 10.91, 30.78], [3.23, 10.97, 29.15], [-0.01, 10.67, 29.1], [0.29, 3.24, 28.91], [0.71, 0.58, 27.89], [2.48, 0.32, 27.62], [5.03, 2.24, 27.46], [3.25, 1.92, 27.13], [2.67, 10.38, 26.29], [2.47, 3.26, 26.18], [0.69, 3.25, 26.1]], "largest_force_eV_per_A": 0.056}, "run_times": ["structure search with the learned potential PET-MAD and D3 (176 atoms): 445 s on 16 vCPUs (AMD EPYC).", "r²SCAN+rVV10 potentials and edges of a bulk crystal in our DFT code, 2 runs (10 to 12 atoms): 5 to 10 s each on 16 vCPUs (AMD EPYC, Intel Xeon).", "HSE06 band edges of a bulk crystal in our DFT code, 2 runs (10 to 12 atoms): 11 to 33 s each on 16 vCPUs (AMD EPYC).", "r²SCAN+rVV10 relaxation of a slab in our DFT code, 3 runs (80 to 176 atoms): 84 to 506 s each on 16 vCPUs (AMD EPYC, Intel Xeon).", "r²SCAN+rVV10 single point of a slab in our DFT code, 3 runs (80 to 176 atoms): 39 to 228 s each on 16 vCPUs (AMD EPYC)."]}